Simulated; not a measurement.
{"series": "On FeCl₂(10-14), one Fe atom takes one PMe₃ after another", "what_changes": "their number", "about": "These values are gathered from the members' own records, and the series may have further members that aren't given here. A pair of members is compared in the methods that have both. The methods disagree on it if two put it in opposite orders, each by more than any stated margin, and it's otherwise too close to tell if one is within that margin. Signs are counted likewise. A percentage is null where the mean size is within the margin. Agreement between methods doesn't show that they're right.", "quantities": [{"quantity": "the energy to take up the last ligand, in eV", "methods_and_checks": ["A model of a step in thermal atomic layer etching. Materials and reagents are varied systematically, so this pair needn't be a known or workable etch. Each value is the energy of its equation's right side less the left, so a large positive one is a very unfavourable step. What isn't in square brackets is a gas. Each gas is the one written molecule, though some would condense or form dimers, as those of Al and Ga do strongly. Plane-wave PAW DFT, with no zero-point terms. Learned potentials proposed the structures, r²SCAN+rVV10 converged them, and any other method is a single point on those. RPBE has no dispersion term, so can put a state that dispersion binds, as it does a large adsorbed molecule, far too high. This sort of step hasn't been checked against measurements on surfaces. With two or more ligands on the atom, one search alone can miss a far lower form. "], "members": [{"member": "1", "note": "[surface] + PMe₃ → [Fe with 1 PMe₃]. PMe₃ is trimethylphosphine. HSE06-D3(BJ), RPBE and rev-vdW-DF2 are less sure here. Its own record lists a doubt.", "r²SCAN+rVV10": -1.35, "HSE06-D3(BJ)": -1.39, "rev-vdW-DF2": -1.22, "RPBE": -0.56}, {"member": "2", "note": "[Fe with 1 PMe₃] + PMe₃ → [Fe with 2 PMe₃]. With 2 PMe₃, 2 of the surface's own Cl have gone to new sites, and that state's energy includes this, on which the methods can differ much. PMe₃ is trimethylphosphine. HSE06-D3(BJ), RPBE and rev-vdW-DF2 are less sure here. Its own record lists a doubt.", "r²SCAN+rVV10": -0.75, "HSE06-D3(BJ)": -0.82, "rev-vdW-DF2": -0.67, "RPBE": 0.39}], "agreement": {"margin": 0.03, "all methods but RPBE": {"on_each_member's_sign": {"agree": 2, "disagree": 0}, "on_each_pair's_order": {"agree": 1, "disagree": 0}}, "all methods": {"on_each_member's_sign": {"agree": 1, "disagree": 1}, "on_each_pair's_order": {"agree": 1, "disagree": 0}}, "HSE06-D3(BJ) against r²SCAN+rVV10": {"on_each_member's_sign": {"agree": 2, "disagree": 0}, "on_each_pair's_order": {"agree": 1, "disagree": 0}, "mean_difference": -0.055, "mean_absolute_difference_as_percent_of_the_mean_size": 5.2, "mean_absolute_difference_in_changes_between_members_as_percent_of_their_mean_size": 5.0}, "rev-vdW-DF2 against r²SCAN+rVV10": {"on_each_member's_sign": {"agree": 2, "disagree": 0}, "on_each_pair's_order": {"agree": 1, "disagree": 0}, "mean_difference": 0.105, "mean_absolute_difference_as_percent_of_the_mean_size": 10.0, "mean_absolute_difference_in_changes_between_members_as_percent_of_their_mean_size": 8.3}, "RPBE against r²SCAN+rVV10": {"on_each_member's_sign": {"agree": 1, "disagree": 1}, "on_each_pair's_order": {"agree": 1, "disagree": 0}, "mean_difference": 0.965, "mean_absolute_difference_as_percent_of_the_mean_size": 91.9, "mean_absolute_difference_in_changes_between_members_as_percent_of_their_mean_size": 58.3}}}, {"quantity": "the energy for the atom to leave with its ligands, in eV", "methods_and_checks": ["A model of a step in thermal atomic layer etching. Materials and reagents are varied systematically, so this pair needn't be a known or workable etch. Each value is the energy of its equation's right side less the left, so a large positive one is a very unfavourable step. What isn't in square brackets is a gas. Each gas is the one written molecule, though some would condense or form dimers, as those of Al and Ga do strongly. Plane-wave PAW DFT, with no zero-point terms. Learned potentials proposed the structures, r²SCAN+rVV10 converged them, and any other method is a single point on those. RPBE has no dispersion term, so can put a state that dispersion binds, as it does a large adsorbed molecule, far too high. This sort of step hasn't been checked against measurements on surfaces. With two or more ligands on the atom, one search alone can miss a far lower form. "], "members": [{"member": "1", "note": "[Fe with 1 PMe₃] → [vacancy] + FeCl₂(PMe₃). HSE06-D3(BJ), RPBE and rev-vdW-DF2 are less sure here. Its own record lists a doubt.", "r²SCAN+rVV10": 2.25, "HSE06-D3(BJ)": 3.52, "rev-vdW-DF2": 1.36, "RPBE": -0.32}, {"member": "2", "note": "[Fe with 2 PMe₃] → [vacancy] + FeCl₂(PMe₃)₂. With 2 PMe₃, 2 of the surface's own Cl have gone to new sites, and that state's energy includes this, on which the methods can differ much. HSE06-D3(BJ), RPBE and rev-vdW-DF2 are less sure here. Its own record lists a doubt.", "r²SCAN+rVV10": 1.71, "HSE06-D3(BJ)": 3.13, "rev-vdW-DF2": 0.79, "RPBE": -1.49}], "agreement": {"margin": 0.03, "all methods but RPBE": {"on_each_member's_sign": {"agree": 2, "disagree": 0}, "on_each_pair's_order": {"agree": 1, "disagree": 0}}, "all methods": {"on_each_member's_sign": {"agree": 0, "disagree": 2}, "on_each_pair's_order": {"agree": 1, "disagree": 0}}, "HSE06-D3(BJ) against r²SCAN+rVV10": {"on_each_member's_sign": {"agree": 2, "disagree": 0}, "on_each_pair's_order": {"agree": 1, "disagree": 0}, "mean_difference": 1.34, "mean_absolute_difference_as_percent_of_the_mean_size": 67.9, "mean_absolute_difference_in_changes_between_members_as_percent_of_their_mean_size": 27.8}, "rev-vdW-DF2 against r²SCAN+rVV10": {"on_each_member's_sign": {"agree": 2, "disagree": 0}, "on_each_pair's_order": {"agree": 1, "disagree": 0}, "mean_difference": -0.905, "mean_absolute_difference_as_percent_of_the_mean_size": 45.7, "mean_absolute_difference_in_changes_between_members_as_percent_of_their_mean_size": 5.6}, "RPBE against r²SCAN+rVV10": {"on_each_member's_sign": {"agree": 0, "disagree": 2}, "on_each_pair's_order": {"agree": 1, "disagree": 0}, "mean_difference": -2.88, "mean_absolute_difference_as_percent_of_the_mean_size": 145.7, "mean_absolute_difference_in_changes_between_members_as_percent_of_their_mean_size": 116.7}}}, {"quantity": "the energy of the whole removal from this site, in eV", "methods_and_checks": ["A model of a step in thermal atomic layer etching. Materials and reagents are varied systematically, so this pair needn't be a known or workable etch. Each value is the energy of its equation's right side less the left, so a large positive one is a very unfavourable step. What isn't in square brackets is a gas. Each gas is the one written molecule, though some would condense or form dimers, as those of Al and Ga do strongly. Plane-wave PAW DFT, with no zero-point terms. Learned potentials proposed the structures, r²SCAN+rVV10 converged them, and any other method is a single point on those. RPBE has no dispersion term, so can put a state that dispersion binds, as it does a large adsorbed molecule, far too high. This sort of step hasn't been checked against measurements on surfaces. With two or more ligands on the atom, one search alone can miss a far lower form. "], "members": [{"member": "1", "note": "[surface] + PMe₃ → [vacancy] + FeCl₂(PMe₃). HSE06-D3(BJ), RPBE and rev-vdW-DF2 are less sure here. Its own record lists a doubt.", "r²SCAN+rVV10": 0.9, "HSE06-D3(BJ)": 2.13, "rev-vdW-DF2": 0.14, "RPBE": -0.88}, {"member": "2", "note": "[surface] + 2 PMe₃ → [vacancy] + FeCl₂(PMe₃)₂. HSE06-D3(BJ), RPBE and rev-vdW-DF2 are less sure here. Its own record lists a doubt.", "r²SCAN+rVV10": -0.39, "HSE06-D3(BJ)": 0.92, "rev-vdW-DF2": -1.09, "RPBE": -1.66}], "agreement": {"margin": 0.03, "all methods but RPBE": {"on_each_member's_sign": {"agree": 1, "disagree": 1}, "on_each_pair's_order": {"agree": 1, "disagree": 0}}, "all methods": {"on_each_member's_sign": {"agree": 0, "disagree": 2}, "on_each_pair's_order": {"agree": 1, "disagree": 0}}, "HSE06-D3(BJ) against r²SCAN+rVV10": {"on_each_member's_sign": {"agree": 1, "disagree": 1}, "on_each_pair's_order": {"agree": 1, "disagree": 0}, "mean_difference": 1.27, "mean_absolute_difference_as_percent_of_the_mean_size": 196.9, "mean_absolute_difference_in_changes_between_members_as_percent_of_their_mean_size": 6.2}, "rev-vdW-DF2 against r²SCAN+rVV10": {"on_each_member's_sign": {"agree": 2, "disagree": 0}, "on_each_pair's_order": {"agree": 1, "disagree": 0}, "mean_difference": -0.73, "mean_absolute_difference_as_percent_of_the_mean_size": 113.2, "mean_absolute_difference_in_changes_between_members_as_percent_of_their_mean_size": 4.7}, "RPBE against r²SCAN+rVV10": {"on_each_member's_sign": {"agree": 1, "disagree": 1}, "on_each_pair's_order": {"agree": 1, "disagree": 0}, "mean_difference": -1.52, "mean_absolute_difference_as_percent_of_the_mean_size": 236.4, "mean_absolute_difference_in_changes_between_members_as_percent_of_their_mean_size": 39.5}}}, {"quantity": "the energy of the whole removal from the bulk crystal, in eV", "methods_and_checks": ["A model of a step in thermal atomic layer etching. Materials and reagents are varied systematically, so this pair needn't be a known or workable etch. Each value is the energy of its equation's right side less the left, so a large positive one is a very unfavourable step. What isn't in square brackets is a gas. Each gas is the one written molecule, though some would condense or form dimers, as those of Al and Ga do strongly. Plane-wave PAW DFT, with no zero-point terms. Learned potentials proposed the structures, r²SCAN+rVV10 converged them, and any other method is a single point on those. RPBE has no dispersion term, so can put a state that dispersion binds, as it does a large adsorbed molecule, far too high. This sort of step hasn't been checked against measurements on surfaces. With two or more ligands on the atom, one search alone can miss a far lower form. "], "members": [{"member": "1", "note": "[Fe's share of the crystal] + PMe₃ → FeCl₂(PMe₃). Its own record lists a doubt.", "r²SCAN+rVV10": 0.65, "HSE06-D3(BJ)": 0.84, "rev-vdW-DF2": 0.51, "RPBE": -0.39}, {"member": "2", "note": "[Fe's share of the crystal] + 2 PMe₃ → FeCl₂(PMe₃)₂. Its own record lists a doubt.", "r²SCAN+rVV10": -0.64, "HSE06-D3(BJ)": -0.37, "rev-vdW-DF2": -0.73, "RPBE": -1.17}], "agreement": {"margin": 0.03, "all methods but RPBE": {"on_each_member's_sign": {"agree": 2, "disagree": 0}, "on_each_pair's_order": {"agree": 1, "disagree": 0}}, "all methods": {"on_each_member's_sign": {"agree": 1, "disagree": 1}, "on_each_pair's_order": {"agree": 1, "disagree": 0}}, "HSE06-D3(BJ) against r²SCAN+rVV10": {"on_each_member's_sign": {"agree": 2, "disagree": 0}, "on_each_pair's_order": {"agree": 1, "disagree": 0}, "mean_difference": 0.23, "mean_absolute_difference_as_percent_of_the_mean_size": 35.7, "mean_absolute_difference_in_changes_between_members_as_percent_of_their_mean_size": 6.2}, "rev-vdW-DF2 against r²SCAN+rVV10": {"on_each_member's_sign": {"agree": 2, "disagree": 0}, "on_each_pair's_order": {"agree": 1, "disagree": 0}, "mean_difference": -0.115, "mean_absolute_difference_as_percent_of_the_mean_size": 17.8, "mean_absolute_difference_in_changes_between_members_as_percent_of_their_mean_size": 3.9}, "RPBE against r²SCAN+rVV10": {"on_each_member's_sign": {"agree": 1, "disagree": 1}, "on_each_pair's_order": {"agree": 1, "disagree": 0}, "mean_difference": -0.785, "mean_absolute_difference_as_percent_of_the_mean_size": 121.7, "mean_absolute_difference_in_changes_between_members_as_percent_of_their_mean_size": 39.5}}}]}